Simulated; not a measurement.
{"formula": "Ta2P5", "space_group": "Pnma", "property": "Bader charges", "method": {"name": "r²SCAN, with Bader's analysis of the density", "program": "our DFT code", "known_error": "In our tests on over 100 crystals, our DFT code's and VASP's mean charges of an element differed by 0.01 e in the median, and by about 0.3 e at most, in perchlorates, where our DFT code's match a calculation with all the electrons."}, "notes": ["Sites are numbered by element in the order of the structure's list, and are given only where an element's atoms differ by 0.05 e or more.", "A Bader charge is not an oxidation state: in a salt it's usually smaller, and in an alloy it also counts how the atoms share the space.", "Our own script averages the atoms' charges, and gives any maximum of the density on a bond between two like atoms of a non-metal or metalloid to those atoms.", "Electrons between the atoms, as in an electride, count as an atom's unless the density has a maximum there.", "The values leave out spin–orbit coupling."], "values": {"mean_charges_e": {"Ta": 1.55, "P": -0.62}, "charges_of_unlike_sites_e": {"P1": -0.56, "P2": -0.17, "P3": -0.41, "P4": -0.98, "P5": -0.98}, "mean_basin_volumes_Å3": {"Ta": 12.7, "P": 17.2}}, "structure": {"cell": {"a": 16.604, "b": 3.401, "c": 7.89}, "sites": [["Ta", "4c", 0.0947, 0.25, 0.1629], ["Ta", "4c", 0.2727, 0.25, 0.1711], ["P", "4c", 0.0224, 0.25, 0.8763], ["P", "4c", 0.04, 0.25, 0.4607], ["P", "4c", 0.1164, 0.25, 0.681], ["P", "4c", 0.315, 0.25, 0.4944], ["P", "4c", 0.3156, 0.25, 0.8456]], "relaxed_in": "r²SCAN", "starting_structure": "a guess, made by putting other elements into another crystal's structure, and relaxing or resizing it with learned potentials"}, "ground_state": {"method": "r²SCAN", "program": "our DFT code", "energy_above_hull_meV_per_atom": 45, "magnetic_order": "none"}, "run_times": {"this_property": ["Our DFT code, r²SCAN single point with Bader charges (28 atoms, 220 k-points): 59 s on 16 vCPUs (Intel Xeon)."]}}